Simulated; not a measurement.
{"material": "P6₃/mmc InGaO₃(10-12) on F-43m GaN(110)", "family": "junctions of semiconductors and insulators", "design": {"substrate": "GaN F-43m", "film": "InGaO3", "fit": 1}, "method": "One abrupt interface between two stoichiometric slabs in vacuum, at 0 K, with the film strained to the substrate. Indices are on the axes of each space group's standard setting. Each crystal was relaxed beforehand in r²SCAN+rVV10 in VASP. The learned potential PET-MAD ranked its faces and endings, and with D3 chose the arrangement, and but for magnetic metals and some other magnets set the film's thinning and inner displacements and each slab's far face, which DFT holds as they are. r²SCAN+rVV10 in our DFT code (PAW, 480 eV, dipole correction) relaxed up to 6 Å on each side of the interface, and the same atoms of each slab alone, for up to three pairs of endings. The values are those of the pair with the highest work of separation less the cost of its two cuts, which is the potential's less what the bare slabs gain in DFT. Band edges are those of the unstrained bulk crystals in HSE06, plus any spin–orbit shift from r²SCAN in VASP, lined up by the atoms' potentials in each slab's middle, and followed to the interface along any field there.", "check_against_measurements": {"summary": "The valence offsets were compared with published measurements on 103 pairs, whatever face was measured, and the conduction offsets on 40, many of them derived from measured gaps. They were 0.91 and 0.93 eV off (root mean square). Half of the valence offsets were within 0.38 eV, but 19 missed by over 1 eV, and the worst by 3.9 eV. Sorted afterwards, those with a face that is said to be made neutral by a partly filled plane, or with a warning of a field, did no better than predicting no change, and those with a gap of over 6 eV were about 1.2 eV off. The work and the dipole are unchecked. About a fifth of the library was added after this comparison: most of its magnets, ordered alloys and semimetals, every crystal of over 24 atoms, and those with Pr, Nd or a noble gas.", "properties": {"valence offset": {"bar": "missed, with a mean error in a change of 0.92 eV, against a bar of 0.35 and 1.76 for predicting no change", "least_change_taken_as_resolved": "0.95 eV"}, "conduction offset": {"bar": "missed, with a mean error in a change of 0.70 eV, against a bar of 0.35 and 1.42 for predicting no change", "least_change_taken_as_resolved": "0.95 eV"}}}, "known_limit": "Our DFT code often warns that a k-mesh, which is shifted off Γ, lacks the crystal's symmetry. For 107 bulk crystals with that warning, the HSE06 gaps were within 0.1 eV of VASP's. Its effect on the slabs is untested.", "warnings": ["Nothing tests how far the two crystals would react in time, or whether this interface could be grown. Other faces, endings or oxygen contents can give very different values."], "caution": "Some of these results are doubtful; see the notes after them.", "substrate": {"formula": "GaN", "space_group": "F-43m", "lattice_lengths_A": [4.497, 4.497, 4.497], "face": "(110)", "cells_in_the_ending": 1, "outer_planes_before_relaxing": "GaN, GaN at 1.6 Å", "on_the_relaxed_bare_face": "each element's outermost atom lies at a depth of 0.0 Å for N and 0.2 Å for Ga", "hse06_gap_eV": 3.0, "r2scan_rvv10_gap_without_spin_orbit_coupling_eV": 2.14, "spin_orbit_coupling_included": true, "bare_ionisation_energy_eV": 6.67, "bare_electron_affinity_eV": 3.66}, "film": {"formula": "InGaO3", "space_group": "P6_3/mmc", "lattice_lengths_A": [3.322, 3.322, 12.027], "face": "(10-12)", "cells_in_the_ending": 1, "outer_planes_before_relaxing": "O₂, GaO at 0.9 Å, In₂ at 1.3 Å, GaO at 1.7 Å (the cut goes through a plane of O₄, and leaves it partly filled, with O₂)", "on_the_relaxed_bare_face": "each element's outermost atom lies at a depth of 0.0 Å for O, 0.9 Å for Ga and 1.1 Å for In", "note": "The lattice lengths are the unstrained crystal's, and the bare levels the strained film's.", "hse06_gap_eV": 3.3, "r2scan_rvv10_gap_without_spin_orbit_coupling_eV": 2.19, "spin_orbit_coupling_included": true, "bare_ionisation_energy_eV": 9.55, "bare_electron_affinity_eV": 6.26}, "fit": "1 cell of InGaO₃(10-12) on 3 of GaN(110), with [1-210] along [1-10], in 42.9 Å² and 142 atoms; the film is strained by +1.2% and −4.3% in the plane and +1.7% along its normal", "values": {"valence_offset_eV": -1.39, "conduction_offset_eV": -1.1, "work_of_separation_J_per_m2": 2.44, "shortest_distance_across_A": 1.86, "interface_dipole_eV": 1.5, "alignment": "staggered (type II), with the lower conduction edge in InGaO₃ and the higher valence edge in GaN"}, "standard_errors": {}, "definitions": {"valence_offset_eV": "The film's valence edge less the substrate's.", "conduction_offset_eV": "The film's conduction edge less the substrate's.", "work_of_separation_J_per_m2": "The energy to part the interface into two relaxed slabs, with the film still strained.", "shortest_distance_across_A": "The shortest distance between an atom of the substrate and one of the film.", "interface_dipole_eV": "How far joining raises the film's levels against the substrate's, from where a common vacuum level puts them."}, "search": ["the learned potential PET-MAD, with D3's dispersion, relaxed 32 placings, and has a work of separation of 2.38 J/m² for this one", "GaN ends, before relaxing and in one cell of its face, in GaN, GaN at 1.6 Å", "InGaO₃ ends, before relaxing and in one cell of its face, in O₂, GaO at 0.9 Å, In₂ at 1.3 Å, GaO at 1.7 Å (the cut goes through a plane of O₄, and leaves it partly filled, with O₂)"], "other_endings": [], "bonding": "shortest distance across 1.86 Å (O–Ga, the film's atom first); contacts within 1.17 times their covalent radii and 0.7 Å of both atoms' shortest: O–Ga 7.0 per nm² at 1.86–1.88 Å, Ga–N 4.7 per nm² at 2.08–2.18 Å, In–N 2.3 per nm² at 2.19 Å", "structure": {"cell_A": [[3.18, 0.0, 0.0], [0.0, 13.49, 0.0], [0.0, 0.0, 50.4]], "symbols": "Ga N Ga N Ga N Ga N Ga N Ga N Ga N Ga N Ga N Ga N Ga N Ga N Ga N Ga N Ga N Ga N Ga N Ga N Ga N Ga N Ga N Ga N Ga N Ga N Ga N Ga N Ga N Ga N Ga N Ga N Ga N Ga N Ga N Ga N Ga N Ga N O O Ga O In In O Ga O O O O Ga O In In O Ga O O O O Ga O In In O Ga O O O O Ga O In In O Ga O O O O Ga O In In O Ga O O O O Ga O In In O Ga O O O O Ga O In In O Ga O O", "substrate_atoms": 72, "positions_from_the_learned_potential_A": [[1.59, 2.47, 7.06], [0.0, 3.36, 6.84], [0.0, 0.02, 8.39], [1.59, 1.12, 8.43], [1.59, 2.26, 10.05], [0.0, 3.38, 10.02], [0.0, 0.0, 11.61], [1.59, 1.12, 11.61], [1.59, 2.25, 13.2], [0.0, 3.37, 13.2], [3.18, 0.0, 14.79], [1.59, 1.12, 14.79], [1.59, 2.25, 16.38], [3.18, 3.37, 16.38], [0.0, 0.0, 17.97], [1.59, 1.12, 17.97], [1.59, 2.24, 19.56], [3.18, 3.36, 19.53], [3.17, 13.46, 21.14], [1.59, 1.11, 21.13], [1.65, 2.29, 22.68], [0.05, 3.4, 22.63], [0.17, 0.17, 24.18], [1.74, 1.25, 24.29], [1.59, 6.96, 7.06], [0.0, 7.86, 6.84], [0.0, 4.51, 8.39], [1.59, 5.61, 8.43], [1.59, 6.75, 10.05], [0.0, 7.88, 10.02], [0.0, 4.5, 11.61], [1.59, 5.62, 11.61], [1.59, 6.74, 13.2], [0.0, 7.87, 13.2], [3.18, 4.5, 14.79], [1.59, 5.62, 14.79], [1.59, 6.74, 16.38], [3.18, 7.87, 16.38], [0.0, 4.5, 17.97], [1.59, 5.62, 17.97], [1.59, 6.77, 19.55], [0.0, 7.88, 19.55], [0.01, 4.51, 21.07], [1.6, 5.62, 21.11], [1.57, 6.71, 22.73], [3.15, 7.79, 22.65], [0.0, 4.52, 24.2], [1.59, 5.6, 24.35], [1.59, 11.46, 7.06], [0.0, 12.35, 6.84], [0.0, 9.01, 8.39], [1.59, 10.11, 8.43], [1.59, 11.25, 10.05], [0.0, 12.38, 10.02], [0.0, 8.99, 11.61], [1.59, 10.12, 11.61], [1.59, 11.24, 13.2], [0.0, 12.37, 13.2], [3.18, 8.99, 14.79], [1.59, 10.12, 14.79], [1.59, 11.24, 16.38], [3.18, 12.37, 16.38], [0.0, 8.99, 17.97], [1.59, 10.12, 17.97], [1.59, 11.23, 19.6], [3.18, 12.35, 19.55], [3.17, 9.01, 21.14], [1.58, 10.13, 21.23], [1.56, 11.24, 22.93], [3.16, 12.36, 22.74], [3.08, 8.93, 24.16], [1.5, 9.95, 24.46], [3.02, 13.42, 43.56], [3.02, 3.98, 43.39], [1.43, 4.23, 42.64], [1.43, 8.79, 42.77], [1.43, 0.38, 42.46], [3.02, 7.52, 42.1], [1.43, 6.06, 41.93], [1.43, 10.26, 41.63], [1.43, 11.99, 41.06], [1.43, 3.21, 41.01], [3.02, 9.68, 40.81], [3.02, 0.92, 40.92], [3.02, 2.69, 40.14], [3.02, 7.26, 39.94], [3.02, 12.7, 39.66], [1.43, 5.84, 39.62], [3.02, 4.48, 39.21], [3.02, 9.03, 39.04], [3.02, 10.85, 38.37], [3.02, 1.89, 38.37], [1.43, 8.61, 38.19], [1.43, 13.14, 38.28], [1.43, 1.46, 37.44], [1.43, 6.0, 37.41], [1.43, 11.36, 36.98], [3.02, 4.61, 36.99], [1.43, 3.23, 36.56], [1.43, 7.77, 36.53], [1.43, 9.57, 35.72], [1.43, 0.64, 35.72], [3.02, 7.34, 35.61], [3.02, 11.89, 35.62], [3.02, 0.2, 34.8], [3.02, 4.75, 34.77], [3.02, 10.1, 34.35], [1.43, 3.36, 34.35], [3.02, 1.97, 33.92], [3.02, 6.52, 33.89], [3.02, 8.32, 33.08], [3.02, 12.88, 33.08], [1.43, 6.08, 32.97], [1.43, 10.64, 32.98], [1.43, 12.44, 32.16], [1.43, 3.49, 32.13], [1.43, 8.85, 31.71], [3.02, 2.1, 31.71], [1.43, 0.72, 31.28], [1.43, 5.26, 31.25], [1.44, 7.06, 30.47], [1.37, 11.57, 30.48], [3.03, 4.9, 30.27], [3.01, 9.38, 30.27], [2.95, 11.13, 29.56], [3.02, 2.26, 29.55], [3.03, 7.49, 29.1], [1.41, 0.9, 29.14], [2.98, 12.84, 28.72], [3.09, 4.02, 28.55], [3.1, 5.85, 27.64], [2.74, 10.51, 27.39], [1.51, 3.59, 27.73], [1.44, 8.22, 27.88], [1.14, 9.58, 26.59], [1.34, 0.96, 27.08], [1.54, 6.52, 26.35], [2.2, 12.58, 26.75], [0.57, 12.36, 25.47], [1.6, 2.43, 26.03], [0.0, 3.32, 25.6], [0.01, 8.01, 25.77]], "relaxed_positions_A": [[1.59, 2.47, 7.06], [0.0, 3.36, 6.84], [0.0, 0.02, 8.39], [1.59, 1.12, 8.43], [1.59, 2.26, 10.05], [0.0, 3.38, 10.02], [0.0, 0.0, 11.61], [1.59, 1.12, 11.61], [1.59, 2.25, 13.2], [0.0, 3.37, 13.2], [3.18, 0.0, 14.79], [1.59, 1.12, 14.79], [1.59, 2.25, 16.38], [3.18, 3.37, 16.38], [0.0, 0.0, 17.97], [1.59, 1.12, 17.97], [1.59, 2.24, 19.55], [3.18, 3.36, 19.53], [3.17, 13.46, 21.14], [1.59, 1.11, 21.14], [1.65, 2.29, 22.68], [0.05, 3.41, 22.64], [0.16, 0.17, 24.18], [1.73, 1.25, 24.3], [1.59, 6.96, 7.06], [0.0, 7.86, 6.84], [0.0, 4.51, 8.39], [1.59, 5.61, 8.43], [1.59, 6.75, 10.05], [0.0, 7.88, 10.02], [0.0, 4.5, 11.61], [1.59, 5.62, 11.61], [1.59, 6.74, 13.2], [0.0, 7.87, 13.2], [3.18, 4.5, 14.79], [1.59, 5.62, 14.79], [1.59, 6.74, 16.38], [3.18, 7.87, 16.38], [0.0, 4.5, 17.97], [1.59, 5.62, 17.97], [1.59, 6.76, 19.55], [0.0, 7.89, 19.55], [0.01, 4.51, 21.07], [1.6, 5.62, 21.12], [1.57, 6.71, 22.73], [3.15, 7.8, 22.66], [0.0, 4.52, 24.2], [1.59, 5.6, 24.36], [1.59, 11.46, 7.06], [0.0, 12.35, 6.84], [0.0, 9.01, 8.39], [1.59, 10.11, 8.43], [1.59, 11.25, 10.05], [0.0, 12.38, 10.02], [0.0, 8.99, 11.61], [1.59, 10.12, 11.61], [1.59, 11.24, 13.2], [0.0, 12.37, 13.2], [3.18, 8.99, 14.79], [1.59, 10.12, 14.79], [1.59, 11.24, 16.38], [3.18, 12.37, 16.38], [0.0, 8.99, 17.97], [1.59, 10.12, 17.97], [1.59, 11.23, 19.59], [3.18, 12.35, 19.55], [3.17, 9.01, 21.14], [1.58, 10.13, 21.24], [1.56, 11.25, 22.93], [3.16, 12.36, 22.75], [3.08, 8.95, 24.16], [1.5, 9.96, 24.48], [3.03, 13.41, 43.57], [3.03, 3.98, 43.4], [1.44, 4.23, 42.65], [1.44, 8.79, 42.77], [1.44, 0.38, 42.46], [3.03, 7.52, 42.1], [1.44, 6.06, 41.94], [1.44, 10.26, 41.63], [1.44, 11.99, 41.07], [1.44, 3.21, 41.01], [3.03, 9.68, 40.81], [3.03, 0.92, 40.92], [3.03, 2.69, 40.14], [3.03, 7.26, 39.95], [3.03, 12.7, 39.66], [1.44, 5.84, 39.63], [3.03, 4.48, 39.21], [3.03, 9.03, 39.05], [3.03, 10.85, 38.38], [3.03, 1.89, 38.37], [1.44, 8.61, 38.2], [1.44, 13.14, 38.29], [1.44, 1.46, 37.45], [1.44, 6.0, 37.41], [1.44, 11.36, 36.99], [3.03, 4.61, 36.99], [1.44, 3.23, 36.56], [1.44, 7.77, 36.53], [1.44, 9.57, 35.72], [1.44, 0.64, 35.72], [3.03, 7.34, 35.62], [3.03, 11.89, 35.62], [3.03, 0.2, 34.81], [3.03, 4.75, 34.78], [3.03, 10.1, 34.35], [1.44, 3.36, 34.35], [3.03, 1.97, 33.93], [3.03, 6.52, 33.89], [3.03, 8.32, 33.08], [3.03, 12.88, 33.08], [1.44, 6.08, 32.98], [1.44, 10.64, 32.98], [1.44, 12.44, 32.17], [1.44, 3.49, 32.14], [1.44, 8.85, 31.71], [3.03, 2.1, 31.71], [1.44, 0.72, 31.29], [1.44, 5.26, 31.25], [1.45, 7.06, 30.49], [1.39, 11.57, 30.49], [3.04, 4.9, 30.28], [3.02, 9.38, 30.29], [2.97, 11.13, 29.55], [3.03, 2.27, 29.57], [3.03, 7.5, 29.11], [1.42, 0.92, 29.14], [3.01, 12.84, 28.72], [3.09, 4.03, 28.55], [3.1, 5.86, 27.66], [2.75, 10.51, 27.42], [1.51, 3.6, 27.75], [1.44, 8.22, 27.89], [1.15, 9.56, 26.59], [1.4, 0.98, 27.09], [1.54, 6.51, 26.35], [2.16, 12.56, 26.77], [0.53, 12.37, 25.5], [1.6, 2.42, 26.0], [0.0, 3.32, 25.61], [0.01, 8.01, 25.78]], "largest_force_eV_per_A": 0.049}, "notes_on_the_results": {"warnings": ["Alone, the slab of InGaO₃ has states deep in its gap, as a face that isn't fully reconstructed does. Its bare levels, the dipole and the work may therefore be far from a real surface's, and so may the line-up where the crystals hardly bond.", "The joined cell has rearranged, moving an atom of O in InGaO₃ by 1.4 Å, and another search could end elsewhere."]}, "run_times": ["structure search with the learned potential PET-MAD and D3 (142 atoms): 422 s on 16 vCPUs (AMD EPYC).", "r²SCAN+rVV10 potentials and edges of a bulk crystal in our DFT code, 2 runs (2 to 10 atoms): 6 s each on 16 vCPUs (AMD EPYC).", "HSE06 band edges of a bulk crystal in our DFT code, 2 runs (2 to 10 atoms): 4 to 8 s each on 16 vCPUs (AMD EPYC).", "r²SCAN+rVV10 relaxation of a slab in our DFT code, 3 runs (70 to 142 atoms): 60 to 504 s each on 16 vCPUs (AMD EPYC).", "r²SCAN+rVV10 single point of a slab in our DFT code, 3 runs (70 to 142 atoms): 42 to 148 s each on 16 vCPUs (AMD EPYC)."]}